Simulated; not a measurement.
{"formula": "Ra(BF4)Cl", "space_group": "Pmn2_1", "property": "effective masses", "method": {"name": "r²SCAN without spin–orbit coupling or phonons, as the bare bands' conductivity masses, averaged over each edge's carriers at 300 K", "program": "The DFT code and BoltzTraP2 26.3.1", "known_error": "In our tests against HSE06 with spin–orbit coupling, r²SCAN's mean masses were 8% off for the electrons of 12 semiconductors and 13% off for the holes of nine, which were mostly too light."}, "notes": ["A carrier's mass is the harmonic mean over directions.", "The distance to the next band is the least at one k-point, among the states within 0.1 eV of the edge.", "Spin–orbit coupling on its heavy atoms can change the masses markedly.", "Values are capped at 50 mₑ. A heavier mass is only rough, and the interpolation's noise can make it far too light.", "Coordinates of k are in the reciprocal axes of the conventional cell.", "The remaining notes are on the crystal's structure and ground state.", "Nearly all the compounds of Ra from which the hull is built are copies of like elements' compounds, so a missing competing phase is likelier than usual.", "The gap of a halide in r²SCAN is typically 25 to 35% too narrow, by our tests."], "structure": {"cell": {"a": 5.338, "b": 9.584, "c": 4.824}, "sites": [["Ra", "2a", 0, 0.2043, 0], ["B", "2a", 0, 0.6335, 0.0835], ["Cl", "2a", 0, 0.9801, 0.499], ["F", "2a", 0, 0.4956, -0.0035], ["F", "2a", 0, 0.6428, 0.3734], ["F", "4b", 0.2164, 0.7018, 0.984]], "relaxed_in": "r²SCAN", "starting_structure": "a guess, made by putting other elements into another crystal's structure, with its cell estimated from like compounds, by learned potentials and a fit to DFT's volumes"}, "values": {"electron_mass_mₑ": 0.47, "electron_masses_by_direction_mₑ": {"along c": 0.44, "along a": 0.46, "along b": 0.5}, "electron_density_of_states_mass_mₑ": 0.46, "effective_density_of_conduction_states_at_300_K_per_cm3": 7.9e+18, "conduction_bottom_at": "Γ", "distance_to_the_next_conduction_band_eV": 0.88, "hole_mass_mₑ": 2.4, "hole_masses_by_direction_mₑ": {"along a": 1.4, "along c": 1.8, "along b": "over 50"}, "hole_density_of_states_mass_mₑ": 7.9, "effective_density_of_valence_states_at_300_K_per_cm3": 5.5e+20, "valence_top_at": "zone-boundary point k = (0, 0.5, 0)", "distance_to_the_next_valence_band_eV": 0.0}, "ground_state": {"method": "r²SCAN", "program": "dft", "energy_above_hull_meV_per_atom": 0, "magnetic_order": "none"}, "notes_on_the_results": {"notes": ["The valence band comes within 0.02 eV of its top at Γ too.", "Holes, whose edge lies at the zone-boundary point k = (0, 0.5, 0): 1.45 mₑ along a, 1.81 along c and over 630 along b, with a harmonic mean of 2.41. Their band comes within 0.02 eV of that edge at Γ, where the gap counts as direct. Their density-of-states mass, with all bands and valleys, is 7.86 mₑ. At the edge's own wavevector, the next band lies 0.13 eV lower. Among the states within 0.1 eV of the edge, that vertical distance falls to zero."]}, "run_times": {"this_property": ["r²SCAN single point with band energies, 2 runs (14 atoms, 48 k-points): 15 s (bands at 1 k-point) and 39 s (bands at 50 k-points) on 4 vCPUs (AMD EPYC).", "r²SCAN single point with band energies, 5 runs (14 atoms, 48 k-points): from 24 s (bands at 175 k-points) to 62 s (bands at 277 k-points) on 16 vCPUs (Intel Xeon), summing to 3.3 min.", "BoltzTraP2, band interpolation and Boltzmann transport (14 atoms, 3 bands, 716 irreducible k-points): 22 s on 4 vCPUs (AMD EPYC).", "Together these used 58 vCPU-minutes."]}}